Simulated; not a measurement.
{"material": "Pm-3m SmRh(110) on Fd-3m ZnFe₂O₄(110)", "family": "metals on semiconductors and insulators", "design": {"substrate": "ZnFe2O4", "film": "SmRh", "fit": 1}, "method": "One abrupt interface between two stoichiometric slabs in vacuum, at 0 K, with the film strained to the substrate. Indices are on the axes of each space group's standard setting. Each crystal was relaxed beforehand in r²SCAN+rVV10 in VASP. The learned potential PET-MAD ranked its faces and endings, and with D3 chose the arrangement, and but for magnetic metals and some other magnets set the film's thinning and inner displacements and each slab's far face, which DFT holds as they are. r²SCAN+rVV10 in our DFT code (PAW, 480 eV, dipole correction) relaxed up to 6 Å on each side of the interface, and the same atoms of each slab alone, for up to three pairs of endings. The values are those of the pair with the highest work of separation less the cost of its two cuts, which is the potential's less what the bare slabs gain in DFT. Band edges are those of the unstrained bulk crystals in HSE06, plus any spin–orbit shift from r²SCAN in VASP, lined up by the atoms' potentials in each slab's middle, and followed to the interface along any field there.", "check_against_measurements": {"summary": "The barriers were compared with published measurements on 249 pairs, whatever face was measured and with a pair's two barriers related by its measured gap, and were 0.45 eV off for electrons and 0.53 for holes (root mean square), with the largest misses on wide gaps. Their differences between two substrates under one metal beat predicting none, though for electrons only narrowly without the gaps of over 5 eV, but those between two metals on one substrate didn't: they were 0.44 eV off against 0.38, though 70% of those measured at 0.2 eV or more had the right sign. The works were compared with those of 62 pairs, mostly from liquid drops on ceramics or glass and then raised by 28% (the median by which the solid metals' calculated surface energies exceed their liquids' measured surface tensions), and were 0.76 J/m² too high on average, most of all on nitrides, SiC and diamond, and their differences were worse than predicting none (1.04 against 0.54 J/m²). The dipole is unchecked. Where two metals' barriers were calculated to differ by 0.65 eV or more, the measured difference was typically a third of that, so a ranking of metals is the calculation's, and may not hold in real contacts. The 25 electron barriers that were calculated at 0.6 eV or less, with 1.5 eV or more for holes, were 0.5 eV too low on average. About a fifth of the library was added after this comparison: most of its magnets, ordered alloys and semimetals, every crystal of over 24 atoms, and those with Pr, Nd or a noble gas. Eleven electron barriers with those metals, seven of them Cr's, were then 0.77 eV off, or 0.43 without Cr on BN, which was 2.2 eV too low. Three more were stopped unfinished.", "properties": {"electron barrier": {"bar": "missed, with an error in a change of substrate of 0.63 eV, against a bar of 0.40 and 1.31 for predicting no change", "least_change_taken_as_resolved": "0.65 eV"}, "hole barrier": {"bar": "missed, with an error in a change of substrate of 0.80 eV, against a bar of 0.40 and 1.71 for predicting no change", "least_change_taken_as_resolved": "0.8 eV"}}, "failed": {"a barrier's change between two metals on one substrate": "an error of 0.44 eV, against a bar of 0.40 and 0.38 for predicting no change", "work of separation": "an error in a change of 1.04 J/m², against a bar of 0.45 and 0.54 for predicting no change"}}, "warnings": ["HSE06 can miss a magnet's gap by over 1 eV. It makes those of iron(III)'s and chromium(III)'s oxides too wide, and those of manganese(II)'s compounds too narrow.", "The 4f electrons of Sm are held in the core, as for a trivalent atom, by pslibrary's PAW files with an added f projector that was set by agreement with VASP.", "Nothing tests how far the two crystals would react in time, or whether this interface could be grown. Other faces, endings or oxygen contents can give very different values."], "caution": "Some of these results are doubtful; see the notes after them.", "substrate": {"formula": "ZnFe2O4", "space_group": "Fd-3m", "lattice_lengths_A": [8.375, 8.375, 8.446], "face": "(110)", "cells_in_the_ending": 1, "outer_planes_before_relaxing": "FeO₂, Zn₂Fe₂O₄ at 1.6 Å, Fe₂O₄ at 3.1 Å (the cut goes through a plane of Fe₂O₄, and leaves it partly filled, with FeO₂)", "on_the_relaxed_bare_face": "each element's outermost atom lies at a depth of 0.0 Å for O, 0.2 Å for Fe and 1.4 Å for Zn", "space_group_note": "The group is that without the spins. The cell was relaxed in a magnetic order of lower symmetry.", "hse06_gap_eV": 2.89, "r2scan_rvv10_gap_without_spin_orbit_coupling_eV": 0.92, "spin_orbit_coupling_included": false, "bare_ionisation_energy_eV": 7.03, "bare_electron_affinity_eV": 4.15}, "film": {"formula": "SmRh", "space_group": "Pm-3m", "lattice_lengths_A": [3.468, 3.468, 3.468], "face": "(110)", "cells_in_the_ending": 1, "outer_planes_before_relaxing": "SmRh, SmRh at 2.5 Å", "on_the_relaxed_bare_face": "each element's outermost atom lies at a depth of 0.0 Å for Sm and 0.3 Å for Rh", "note": "The lattice lengths are the unstrained crystal's, and the bare levels the strained film's.", "bare_work_function_eV": 3.47}, "fit": "3 cells of SmRh(110) on 1 of ZnFe₂O₄(110), with [1-11] along [1-10], in 50.0 Å² and 142 atoms; the film is strained by −0.6% and −1.4% in the plane and +1.1% along its normal", "values": {"electron_barrier_eV": 0.86, "hole_barrier_eV": 2.03, "work_of_separation_J_per_m2": 2.75, "shortest_distance_across_A": 2.13, "interface_dipole_eV": -1.54}, "standard_errors": {"electron_barrier_eV": 0.2, "hole_barrier_eV": 0.2, "interface_dipole_eV": 0.2}, "definitions": {"electron_barrier_eV": "The substrate's conduction edge less the Fermi level.", "hole_barrier_eV": "The Fermi level less the substrate's valence edge.", "work_of_separation_J_per_m2": "The energy to part the interface into two relaxed slabs, with the film still strained.", "shortest_distance_across_A": "The shortest distance between an atom of the substrate and one of the film.", "interface_dipole_eV": "How far joining raises the film's levels against the substrate's, from where a common vacuum level puts them.", "standard_errors": "Rough allowances for tied endings, a field in a slab, charge in r²SCAN's bands or a semimetal's gap on the k-mesh. They aren't statistical, and leave out the method's own error."}, "search": ["the learned potential PET-MAD, with D3's dispersion, relaxed 32 placings, and has a work of separation of 2.71 J/m² for this one", "ZnFe₂O₄ ends, before relaxing and in one cell of its face, in FeO₂, Zn₂Fe₂O₄ at 1.6 Å, Fe₂O₄ at 3.1 Å (the cut goes through a plane of Fe₂O₄, and leaves it partly filled, with FeO₂)", "SmRh ends, before relaxing and in one cell of its face, in SmRh, SmRh at 2.5 Å", "the potential has no spin, and was given Ga in place of Fe and Y in place of Sm"], "other_endings": [], "bonding": "shortest distance across 2.13 Å (Sm–O, the film's atom first); contacts within 1.17 times their covalent radii and 0.7 Å of both atoms' shortest: Sm–O 12.0 per nm² at 2.13–2.43 Å, Rh–Fe 4.0 per nm² at 2.48–2.66 Å", "magnetism": ["bulk ZnFe₂O₄ is antiferromagnetic, with 4.1 µB on Fe, which came lowest from 2 collinear starts in VASP's r²SCAN before it was relaxed, by 27 meV for each magnetic atom; longer and non-collinear orders weren't tried, and the real crystal's may differ", "in our DFT code's spheres, which differ from VASP's, its magnetic atoms nearest the interface have 3.3 µB on Fe, against 3.4 µB on Fe at the bare face; inside the slab they have 3.8 to 3.9 µB on Fe", "ZnFe₂O₄'s cells are counted as magnetic ones, and its slab's moments needn't cancel", "ZnFe₂O₄'s edges leave out spin–orbit coupling", "with spins started as in the bulk, the joined cell has 0.6 µB, and its parts 0.0"], "moments_of_the_structures_atoms_bohr_magnetons": [0.3, 3.45, -0.19, 0.01, 0.01, -3.65, -3.65, 0.16, -0.04, -0.04, 0.16, -0.21, -0.14, 3.77, 3.81, -0.1, -0.07, -0.0, 0.0, -3.84, -3.84, 0.05, 0.15, 0.15, 0.05, -0.11, -0.12, 3.86, 3.85, -0.11, -0.12, -0.0, -0.0, -3.89, -3.89, 0.11, 0.1, 0.1, 0.11, -0.11, -0.11, 3.89, 3.89, -0.11, -0.11, -0.0, -0.0, -3.89, -3.89, 0.11, 0.11, 0.11, 0.11, -0.11, -0.11, 3.89, 3.89, -0.11, -0.11, -0.0, -0.0, -3.89, -3.89, 0.11, 0.11, 0.11, 0.11, -0.11, -0.11, 3.89, 3.89, -0.11, -0.11, 0.0, 0.0, -3.89, -3.89, 0.11, 0.11, 0.11, 0.11, -0.1, -0.1, 3.89, 3.86, -0.11, -0.1, 0.0, 0.0, -3.84, -3.85, 0.12, 0.1, 0.15, 0.11, -0.09, -0.1, 3.75, 3.87, -0.04, -0.06, -0.0, -0.01, -3.58, -3.59, 0.08, -0.0, 0.03, 0.0, -0.18, 3.34, 0.07, 0.0, 0.01, -0.0, 0.03, 0.0, 0.01, 0.01, -0.0, -0.0, -0.01, 0.0, 0.01, -0.0, 0.02, -0.0, 0.03, 0.0, 0.05, 0.01, 0.21, 0.0, 0.0, -0.0, 0.02, 0.0, 0.02, -0.01, 0.0, -0.0, 0.19], "structure": {"cell_A": [[5.922, 0.0, 0.0], [0.0, 8.446, 0.0], [0.0, 0.0, 48.0]], "symbols": "O Fe O Zn Zn Fe Fe O O O O O O Fe Fe O O Zn Zn Fe Fe O O O O O O Fe Fe O O Zn Zn Fe Fe O O O O O O Fe Fe O O Zn Zn Fe Fe O O O O O O Fe Fe O O Zn Zn Fe Fe O O O O O O Fe Fe O O Zn Zn Fe Fe O O O O O O Fe Fe O O Zn Zn Fe Fe O O O O O O Fe Fe O O Zn Zn Fe Fe O O O O O Fe O Sm Rh Sm Rh Sm Rh Sm Rh Sm Rh Sm Rh Sm Rh Sm Rh Sm Rh Sm Rh Sm Rh Sm Rh Sm Rh Sm Rh Sm Rh", "substrate_atoms": 112, "positions_from_the_learned_potential_A": [[1.48, 0.35, 6.54], [1.48, 2.04, 6.95], [1.48, 3.94, 6.9], [4.44, 1.29, 8.52], [1.48, 7.44, 7.9], [2.82, 4.34, 8.3], [0.14, 4.34, 8.29], [0.08, 2.31, 8.27], [5.89, 6.18, 8.21], [2.99, 6.18, 8.21], [2.89, 2.31, 8.27], [1.48, 4.08, 9.66], [4.44, 4.3, 9.38], [4.44, 6.4, 9.43], [1.48, 2.1, 9.73], [1.48, 0.14, 9.75], [4.44, 8.33, 9.75], [1.48, 5.4, 11.15], [4.44, 3.19, 11.07], [0.01, 8.41, 11.1], [2.95, 8.41, 11.1], [3.12, 6.45, 11.08], [2.86, 1.99, 11.12], [0.11, 1.99, 11.12], [5.76, 6.45, 11.08], [4.44, 8.36, 12.42], [1.48, 0.09, 12.42], [1.48, 2.11, 12.54], [4.44, 6.33, 12.54], [4.44, 4.31, 12.66], [1.48, 4.13, 12.66], [4.44, 1.06, 14.02], [1.48, 7.39, 14.02], [2.96, 4.22, 14.02], [5.92, 4.22, 14.02], [0.12, 2.2, 14.02], [5.8, 6.24, 14.02], [3.08, 6.24, 14.02], [2.84, 2.2, 14.02], [1.48, 4.13, 15.38], [4.44, 4.31, 15.38], [4.44, 6.33, 15.5], [1.48, 2.11, 15.5], [1.48, 0.09, 15.62], [4.44, 8.36, 15.62], [1.48, 5.28, 16.98], [4.44, 3.17, 16.98], [5.92, 8.45, 16.98], [2.96, 8.45, 16.98], [3.08, 6.42, 16.98], [2.84, 2.02, 16.98], [0.12, 2.02, 16.98], [5.8, 6.42, 16.98], [4.44, 8.36, 18.34], [1.48, 0.09, 18.34], [1.48, 2.11, 18.46], [4.44, 6.33, 18.46], [4.44, 4.31, 18.58], [1.48, 4.13, 18.58], [4.44, 1.06, 19.94], [1.48, 7.39, 19.94], [2.96, 4.22, 19.94], [5.92, 4.22, 19.94], [0.12, 2.2, 19.94], [5.8, 6.24, 19.94], [3.08, 6.24, 19.94], [2.84, 2.2, 19.94], [1.48, 4.13, 21.3], [4.44, 4.31, 21.3], [4.44, 6.33, 21.42], [1.48, 2.11, 21.42], [1.48, 0.09, 21.54], [4.44, 8.36, 21.54], [1.48, 5.28, 22.9], [4.44, 3.17, 22.9], [5.92, 8.45, 22.9], [2.96, 8.45, 22.9], [3.08, 6.42, 22.9], [2.84, 2.02, 22.9], [0.12, 2.02, 22.9], [5.8, 6.42, 22.9], [4.44, 8.36, 24.26], [1.48, 0.09, 24.26], [1.48, 2.11, 24.38], [4.44, 6.33, 24.38], [4.44, 4.31, 24.5], [1.48, 4.13, 24.5], [4.44, 1.16, 25.73], [1.48, 7.36, 25.8], [2.97, 4.22, 25.82], [5.91, 4.22, 25.82], [0.15, 2.23, 25.85], [5.79, 6.22, 25.84], [3.09, 6.22, 25.85], [2.81, 2.23, 25.87], [1.48, 4.14, 27.15], [4.43, 4.33, 27.21], [4.45, 6.33, 27.26], [1.47, 2.17, 27.32], [1.49, 0.07, 27.53], [4.45, 8.35, 27.27], [1.53, 5.49, 28.52], [4.39, 3.25, 29.02], [5.81, 0.07, 28.62], [3.08, 0.08, 28.61], [3.17, 6.53, 28.76], [2.77, 2.02, 28.81], [0.1, 2.01, 28.7], [5.8, 6.53, 28.73], [4.44, 0.13, 29.91], [4.56, 5.71, 30.09], [1.64, 4.82, 30.32], [3.94, 0.91, 41.46], [0.98, 0.9, 41.21], [5.91, 7.94, 39.02], [4.92, 2.31, 39.11], [3.94, 0.9, 36.65], [0.98, 0.9, 36.65], [0.03, 7.95, 34.39], [5.01, 2.36, 34.26], [4.11, 0.94, 31.83], [1.14, 0.62, 32.18], [5.91, 3.72, 41.46], [2.95, 3.72, 41.21], [1.96, 2.31, 39.02], [0.98, 5.12, 39.11], [5.91, 3.72, 36.65], [2.95, 3.72, 36.65], [1.95, 2.36, 34.16], [0.91, 5.09, 34.33], [1.28, 2.78, 30.45], [4.73, 3.78, 31.78], [1.96, 6.54, 41.46], [4.93, 6.53, 41.21], [3.94, 5.13, 39.02], [2.95, 7.94, 39.11], [1.96, 6.53, 36.65], [4.92, 6.53, 36.65], [3.92, 5.07, 34.3], [2.98, 7.95, 34.29], [1.74, 6.24, 31.86], [4.74, 6.6, 32.35]], "relaxed_positions_A": [[1.48, 0.35, 6.54], [1.48, 2.04, 6.95], [1.48, 3.94, 6.9], [4.44, 1.29, 8.52], [1.48, 7.44, 7.9], [2.82, 4.34, 8.3], [0.14, 4.34, 8.29], [0.08, 2.31, 8.27], [5.89, 6.18, 8.21], [2.99, 6.18, 8.21], [2.89, 2.31, 8.27], [1.48, 4.08, 9.66], [4.44, 4.3, 9.38], [4.44, 6.4, 9.43], [1.48, 2.1, 9.73], [1.48, 0.14, 9.75], [4.44, 8.33, 9.75], [1.48, 5.4, 11.15], [4.44, 3.19, 11.07], [0.01, 8.41, 11.1], [2.95, 8.41, 11.1], [3.12, 6.45, 11.08], [2.86, 1.99, 11.12], [0.11, 1.99, 11.12], [5.76, 6.45, 11.08], [4.44, 8.36, 12.42], [1.48, 0.09, 12.42], [1.48, 2.11, 12.54], [4.44, 6.33, 12.54], [4.44, 4.31, 12.66], [1.48, 4.13, 12.66], [4.44, 1.06, 14.02], [1.48, 7.39, 14.02], [2.96, 4.22, 14.02], [5.92, 4.22, 14.02], [0.12, 2.2, 14.02], [5.8, 6.24, 14.02], [3.08, 6.24, 14.02], [2.84, 2.2, 14.02], [1.48, 4.13, 15.38], [4.44, 4.31, 15.38], [4.44, 6.33, 15.5], [1.48, 2.11, 15.5], [1.48, 0.09, 15.62], [4.44, 8.36, 15.62], [1.48, 5.28, 16.98], [4.44, 3.17, 16.98], [5.92, 8.45, 16.98], [2.96, 8.45, 16.98], [3.08, 6.42, 16.98], [2.84, 2.02, 16.98], [0.12, 2.02, 16.98], [5.8, 6.42, 16.98], [4.44, 8.36, 18.34], [1.48, 0.09, 18.34], [1.48, 2.11, 18.46], [4.44, 6.33, 18.46], [4.44, 4.31, 18.58], [1.48, 4.13, 18.58], [4.44, 1.06, 19.94], [1.48, 7.39, 19.94], [2.96, 4.22, 19.94], [5.92, 4.22, 19.94], [0.12, 2.2, 19.94], [5.8, 6.24, 19.94], [3.08, 6.24, 19.94], [2.84, 2.2, 19.94], [1.48, 4.13, 21.3], [4.44, 4.31, 21.3], [4.44, 6.33, 21.42], [1.48, 2.11, 21.42], [1.48, 0.09, 21.54], [4.44, 8.36, 21.54], [1.48, 5.28, 22.9], [4.44, 3.17, 22.9], [5.92, 8.45, 22.9], [2.96, 8.45, 22.9], [3.08, 6.42, 22.9], [2.84, 2.02, 22.9], [0.12, 2.02, 22.9], [5.8, 6.42, 22.9], [4.44, 8.36, 24.26], [1.48, 0.09, 24.26], [1.48, 2.11, 24.38], [4.44, 6.33, 24.38], [4.44, 4.31, 24.5], [1.48, 4.13, 24.5], [4.45, 1.06, 25.84], [1.46, 7.42, 25.86], [2.97, 4.2, 25.86], [5.91, 4.22, 25.87], [0.12, 2.21, 25.86], [5.82, 6.24, 25.92], [3.04, 6.24, 25.87], [2.84, 2.18, 25.9], [1.47, 4.1, 27.25], [4.42, 4.37, 27.29], [4.39, 6.42, 27.29], [1.45, 2.04, 27.34], [1.46, 0.05, 27.53], [4.5, 8.35, 27.41], [1.54, 5.48, 28.53], [4.36, 3.16, 28.82], [5.87, -0.02, 28.9], [2.98, 0.06, 28.84], [3.15, 6.55, 28.82], [2.76, 2.04, 28.93], [0.02, 2.01, 28.75], [5.95, 6.44, 29.29], [4.4, 0.1, 30.15], [4.16, 5.44, 30.23], [2.3, 4.75, 30.36], [3.51, 0.98, 41.64], [0.55, 0.97, 41.39], [5.48, 8.01, 39.2], [4.5, 2.38, 39.29], [3.51, 0.97, 36.83], [0.55, 0.97, 36.83], [-0.33, 7.93, 34.47], [4.53, 2.37, 34.56], [3.99, 1.17, 31.95], [1.08, 0.65, 32.27], [5.48, 3.79, 41.64], [2.53, 3.79, 41.39], [1.54, 2.38, 39.2], [0.55, 5.19, 39.29], [5.48, 3.79, 36.83], [2.52, 3.79, 36.83], [1.46, 2.43, 34.27], [0.52, 5.15, 34.39], [1.17, 2.85, 30.46], [5.18, 3.99, 32.22], [1.53, 6.61, 41.64], [4.5, 6.6, 41.39], [3.51, 5.2, 39.2], [2.52, 8.01, 39.29], [1.53, 6.6, 36.83], [4.49, 6.6, 36.83], [3.45, 5.1, 34.28], [2.66, 8.02, 34.37], [1.16, 6.38, 31.44], [4.36, 6.68, 32.37]], "largest_force_eV_per_A": 0.076}, "notes_on_the_results": {"known_limit": "Against measurements of liquid metals on crystals with a gap, this method's works of separation did worse than predicting no change. They are those of ideal, clean faces, and can be many times the measured ones, above all on diamond, SiC and nitrides. Where our DFT code holds a lanthanide's 4f shell in the core, it uses pslibrary's PAW files with an added f projector. That projector was set by agreement with VASP, so a repeat in VASP isn't wholly independent. Our DFT code often warns that a k-mesh, which is shifted off Γ, lacks the crystal's symmetry. For 107 bulk crystals with that warning, the HSE06 gaps were within 0.1 eV of VASP's. Its effect on the slabs is untested. ", "warnings": ["ZnFe₂O₄'s bare levels, and so the dipole, are those of its partly filled plane, and may be far from a real surface's. So may the line-up, where the crystals hardly bond.", "The Fermi level has reached r²SCAN's own conduction band, whose carriers hold it back, so the barriers are less sure. The edges are read just behind the relaxed atoms.", "The joined cell has rearranged, moving an atom of O in ZnFe₂O₄ by 2.2 Å and an atom of Rh in SmRh by 2.7 Å, and another search could end elsewhere.", "The crystals have begun to react or mix, and the values include that. These atoms have lost at least half of their shortest bonds to their own crystal, and are bonded to the other: 1 Sm of SmRh (from Rh to O)."]}, "run_times": ["structure search with the learned potential PET-MAD and D3 (142 atoms): 397 s on 16 vCPUs (AMD EPYC).", "r²SCAN+rVV10 potentials and edges of a bulk crystal in our DFT code (14 atoms): 14 s on 16 vCPUs (AMD EPYC).", "HSE06 band edges of a bulk crystal in our DFT code (14 atoms): 39 s on 16 vCPUs (Intel Xeon).", "r²SCAN+rVV10 relaxation of a slab in our DFT code, 5 runs (30 to 142 atoms): 57 to 3,718 s each on 16 vCPUs (AMD EPYC, Intel Xeon).", "r²SCAN+rVV10 single point of a slab in our DFT code, 2 runs (112 to 142 atoms): 164 to 637 s each on 60 vCPUs (Intel Xeon).", "r²SCAN+rVV10 single point of a slab in our DFT code (30 atoms): 49 s on 16 vCPUs (Intel Xeon)."]}